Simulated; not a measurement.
{"formula": "Gd2SiO4(CO3)", "space_group": "P-1", "property": "effective masses", "method": {"name": "r²SCAN without spin–orbit coupling or phonons, as the bare bands' conductivity masses, averaged over each edge's carriers at 300 K", "program": "The DFT code and BoltzTraP2 26.3.1"}, "notes": ["A carrier's mass is the harmonic mean over directions.", "The distance to the next band is the least at one k-point, among the states within 0.1 eV of the edge.", "Spin–orbit coupling on its heavy atoms can change the masses markedly.", "The moments are held in their order, which a real crystal may have lost at 300 K. Another order, even of nearly the same energy, can halve or double a heavy mass.", "Values are capped at 50 mₑ. A heavier mass is only rough, and the interpolation's noise can make it far too light.", "Coordinates of k are in the reciprocal axes of the conventional cell.", "The remaining notes are on the crystal's structure and ground state.", "The gap in r²SCAN is typically 20 to 30% too narrow, by our tests.", "r²SCAN can choose the wrong magnetic order, or give one to a crystal that really has none."], "caution": "Some of these results are doubtful; see the notes after them.", "values": {"electron_mass_mₑ": "over 50", "electron_masses_by_direction_mₑ": {"at 13° from the normal to the bc plane": "over 50", "at 12° from [01−1]": "over 50", "at 9° from [011]": "over 50"}, "electron_density_of_states_mass_mₑ": "over 50", "conduction_bottom_at": "zone-boundary point k = (0, 0.5, −0.5)", "distance_to_the_next_conduction_band_of_its_spin_eV": 0.0, "hole_mass_mₑ": 4.6, "hole_masses_by_direction_mₑ": {"at 18° from [111]": 2.2, "at 10° from [1−10]": 7.1, "at 17° from c": 22}, "hole_density_of_states_mass_mₑ": 5.8, "effective_density_of_valence_states_at_300_K_per_cm3": 3.5e+20, "valence_top_at": "Γ", "distance_to_the_next_valence_band_of_its_spin_eV": 0.17}, "structure": {"cell": {"a": 6.538, "b": 6.629, "c": 6.749, "alpha": 95.47, "beta": 116.58, "gamma": 92.09}, "sites": [["Gd", "2i", 0.2382, 0.3371, 0.3061], ["Gd", "2i", 0.249, 0.0878, 0.7965], ["Si", "2i", 0.2391, 0.8444, 0.2619], ["C", "2i", 0.3076, 0.591, 0.7669], ["O", "2i", 0.0129, 0.254, 0.9291], ["O", "2i", 0.1607, 0.7182, 0.7512], ["O", "2i", 0.1675, 0.0168, 0.4096], ["O", "2i", 0.236, 0.4082, 0.6646], ["O", "2i", 0.3792, 0.6736, 0.4118], ["O", "2i", 0.3814, 0.9685, 0.1592], ["O", "2i", 0.4772, 0.3555, 0.1211]], "relaxed_in": "r²SCAN", "starting_structure": "a guess, made by putting other elements into another crystal's structure, and relaxing or resizing it with learned potentials"}, "ground_state": {"method": "r²SCAN", "program": "dft", "energy_above_hull_meV_per_atom": 0, "magnetic_order": "antiferromagnetic"}, "notes_on_the_results": {"notes": ["Electrons, whose edge lies at the zone-boundary point k = (0, 0.5, −0.5): 290 mₑ at 13° from the normal to the bc plane, 610 at 12° from [01−1] and 880 at 9° from [011], with a harmonic mean of 480. Their density-of-states mass, with all bands and valleys, is 57 mₑ. At the edge's own wavevector, the next band of its spin lies 0.02 eV higher. Among the states within 0.1 eV of the edge, that vertical distance falls to zero.", "HSE06 puts the conduction bottom near k = (0.33, 0.33, 0), so the electrons' masses may differ from these.", "The conduction bottom is probably gadolinium's empty 4f level, as it chiefly was in 161 of the 162 similar crystals with such heavy electrons whose edges we analysed. The electrons' masses then depend strongly on where that level falls, and in one repeat a second code's was nearly three times as heavy."], "on_the_method": {"known_error": "We have no test on magnets or on bands as narrow as its electrons' and holes', whose masses depend strongly on the functional, and whose real carriers often hop as small polarons."}}, "run_times": {"this_property": ["r²SCAN single point with band energies, 6 runs (22 atoms, 168 k-points, spin-polarised): from 66 s (bands at 1 k-point) to 3.4 min (bands at 310 k-points) on 16 vCPUs, summing to 11 min.", "BoltzTraP2, band interpolation and Boltzmann transport (22 atoms, 32 bands, 446 irreducible k-points): 17 s on 4 vCPUs (AMD EPYC).", "Together these used 3.0 vCPU-hours."]}}